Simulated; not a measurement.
{"formula": "AgIrCl6", "space_group": "C2", "property": "effective masses", "method": {"name": "r²SCAN+rVV10 without spin–orbit coupling or phonons, as the bare bands' conductivity masses, averaged over each edge's carriers at 300 K", "program": "The DFT code and BoltzTraP2 26.3.1"}, "notes": ["The layers lie in the ab plane.", "A carrier's mass is the harmonic mean over directions.", "The distance to the next band is the least at one k-point, among the states within 0.1 eV of the edge.", "The moments are held in their order, which a real crystal may have lost at 300 K. Another order, even of nearly the same energy, can halve or double a heavy mass.", "Values are capped at 50 mₑ. A heavier mass is only rough, and the interpolation's noise can make it far too light.", "The remaining notes are on the crystal's structure and ground state.", "Without a U, the gap in r²SCAN+rVV10 of a compound with moments on an open d shell can be several times too narrow.", "With spin–orbit coupling a gap in r²SCAN+rVV10 is usually too narrow, so it needn't be nearer the real one than the gap without.", "The magnetic orders were compared without spin–orbit coupling, which is strong on Ir, and can change which is lowest.", "r²SCAN+rVV10 can choose the wrong magnetic order, or give one to a crystal that really has none."], "caution": "Some of these results are doubtful; see the notes after them.", "values": {"electron_mass_mₑ": 6.5, "electron_masses_by_direction_mₑ": {"along b": 4.0, "along a": 4.9, "normal to the ab plane": "over 50"}, "electron_mass_within_layers_mₑ": 4.4, "electron_density_of_states_mass_mₑ": 8.7, "effective_density_of_conduction_states_at_300_K_per_cm3": 6.5e+20, "distance_to_the_next_conduction_band_of_its_spin_eV": 0.01, "hole_mass_mₑ": 3.6, "hole_masses_by_direction_mₑ": {"at 8° from the normal to the bc plane": 2.0, "along b": 6.0, "at 8° from c": 6.1}, "hole_mass_within_layers_mₑ": 3.1, "hole_density_of_states_mass_mₑ": 6.9, "effective_density_of_valence_states_at_300_K_per_cm3": 4.6e+20, "distance_to_the_next_valence_band_of_its_spin_eV": 0.02}, "structure": {"cell": {"a": 6.274, "b": 10.861, "c": 5.925, "beta": 110.98}, "sites": [["Ag", "2a", 0, 0, 0], ["Ir", "2a", 0, 0.3326, 0], ["Cl", "4c", 0.2328, 0.1819, 0.2438], ["Cl", "4c", 0.2253, 0.3308, 0.7645], ["Cl", "4c", 0.229, 0.4848, 0.2421]], "relaxed_in": "r²SCAN+rVV10", "starting_structure": "a guess, made by putting other elements into another crystal's structure, and relaxing or resizing it with learned potentials"}, "ground_state": {"method": "r²SCAN+rVV10", "program": "dft", "energy_above_hull_meV_per_atom": 0, "magnetic_order": "antiferromagnetic"}, "notes_on_the_results": {"notes": ["Spin–orbit coupling, which is left out, takes much of r²SCAN+rVV10's gap, so the real masses may be far from these, and even several times lighter.", "Electrons: 4.02 mₑ along b, 4.89 along a and 89 normal to the ab plane, with a harmonic mean of 6.46. Within the layers the mass runs from 4.02 mₑ along b to 4.89 along a, with a harmonic mean of 4.42. Their density-of-states mass, with all bands and valleys, is 8.71 mₑ. At the edge's own wavevector, the next band of its spin lies 0.18 eV higher. Among the states within 0.1 eV of the edge, that vertical distance falls to about 0.01 eV.", "The gap of these bands, 0.23 eV, is well under HSE06's, 0.91, so their edges may be other states than the real ones, or have other shapes.", "The magnetic cell is twice as large as the crystal's primitive cell. That folds the bands, so the next band can be the same one, brought from another wavevector."], "on_the_method": {"known_error": "We have no test on magnets or on bands as narrow as its electrons' and holes', whose masses depend strongly on the functional, and whose real carriers often hop as small polarons."}}, "run_times": {"this_property": ["r²SCAN+rVV10 single point with band energies, 6 runs (16 atoms, 320 k-points, spin-polarised): from 30 s (bands at 2 k-points) to 1.8 min (bands at 320 k-points) on 16 vCPUs (AMD EPYC), summing to 7.1 min.", "BoltzTraP2, band interpolation and Boltzmann transport (16 atoms, 14 bands, 558 irreducible k-points): 7 s on 4 vCPUs (Intel Xeon).", "Together these used 1.9 vCPU-hours."]}}